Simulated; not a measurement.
{"title": "Ordered monolayers of R–PO(OH)₂ (R = octyl) on bare Ir(111)", "method": "Plane-wave PAW DFT in VASP 6.6.1, at 0 K with no vibrations. rev-vdW-DF2 relaxed the structures, and r²SCAN+rVV10, optB88-vdW and BEEF-vdW are single points on those. The three vdW-DFs use VASP's recommended PAW datasets at 500 eV, and r²SCAN+rVV10 harder ones at 600 eV. The single points have real-space projectors, a dipole correction and on a metal a finer mesh of k-points than the relaxations. Smearing is Gaussian, of 0.15 eV on a metal and otherwise 0.03, and energies are extrapolated to none. At each density, rigid molecules with extended chains were packed from random starts, the learned potential PET-MAD-S with D3 relaxed and varied the best of those, and DFT relaxed the lowest few. The free molecule is the lowest of up to four conformers, with its chain extended.", "known_errors": "This kind of calculation missed our marks against measured monolayers, each of which was compared at its measured density, or else at the one with the lowest energy per molecule. For 33 layers the change of work function was off by 0.5 to 0.6 eV (69 to 87%, by the functional), mostly too negative, which is about as poor as guessing one value. Only 8 of those were measured from a clean face, and there rev-vdW-DF2 was off by 0.4 eV (56%). The tilts of 22 were off by 23° (109%), mostly too large. The thicknesses of 13 were off by 18%, and the densities of 18 by 19%, both mostly too small. The energies are unchecked. A second, harder search of 55 random layers found a packing over 0.1 eV lower for 3 of them, by up to 0.3 eV (16%). It moved their changes of work function, which depend strongly on the packing, by about 0.14 eV (12%) on average, and by up to 1.6 eV. Finer k-points moved 16 layers' energies by at most 0.02 eV (0.3% on average). The layer is a perfect crystal with at most three molecules in its cell, on a flat face. So small a cell can space the heads unevenly, which overstates a layer's crowding. A real layer has disordered chains, domains and pinholes, and may rebuild the face, as thiolates do on Cu, Ag and Au by binding adatoms. The search started from the stated form of the head, with acidic protons free to move, so another form may be lower. No barrier to forming the layer, or to its falling apart, was calculated. The energies leave out the entropy that a gas loses on binding, and any solvent, so they don't by themselves say which density forms. ", "face": {"name": "bare Ir(111)", "made": "The slab was cut from the bulk crystal, with 4 atomic layers. The lowest 2 are held at the bulk's places. It keeps the lattice constants of r²SCAN+rVV10, and was relaxed again in each layer's own cell."}, "molecule": {"formula": "C₈H₁₉O₃P", "smiles": "OP(=O)(O)CCCCCCCC", "R": "octyl"}, "equation": "R–PO(OH)₂ → RPO₃* + H₂", "notation": "* marks what is on the face, and a negative energy is downhill from the clean face and the gas. A tilt is from the face's normal, and the thickness runs from the clean face's highest atom to each molecule's highest, both other than H, and is averaged over the cell's molecules. The change of work function is that of the vacuum level over the face, against that under the slab.", "layers": [{"molecules_per_nm²": 5.24, "area_per_molecule_Å²": 19.1, "molecules_in_the_cell": 1, "k_points": "10×10", "energy_of_the_equation_per_molecule_eV": {"rev-vdW-DF2": -1.48, "r²SCAN+rVV10": -1.74, "optB88-vdW": -1.8}, "energy_per_area_in_rev-vdW-DF2_eV_per_nm²": -7.7, "change_of_work_function_eV": {"rev-vdW-DF2": -2.08, "r²SCAN+rVV10": -1.94, "optB88-vdW": -1.99, "BEEF-vdW": -1.83}, "work_function_of_the_clean_slab_eV": {"rev-vdW-DF2": 5.79, "r²SCAN+rVV10": 5.64, "optB88-vdW": 5.77, "BEEF-vdW": 5.72}, "tilt_of_each_tail_degrees": [25], "thickness_Å": 12.2, "gauche_bonds_within_the_cell's_tails": 0, "each_molecule's_bonds_to_the_face_Å": ["O–Ir 2.05, O–Ir 2.05, O–Ir 2.07"], "packings_relaxed_with_the_potential": 59, "DFT's_other_packings_above_it_eV_per_molecule": [0.01, 0.02]}, {"molecules_per_nm²": 4.49, "area_per_molecule_Å²": 22.3, "molecules_in_the_cell": 2, "k_points": "5×9", "energy_of_the_equation_per_molecule_eV": {"rev-vdW-DF2": -1.51, "r²SCAN+rVV10": -1.77, "optB88-vdW": -1.83}, "energy_per_area_in_rev-vdW-DF2_eV_per_nm²": -6.8, "change_of_work_function_eV": {"rev-vdW-DF2": -1.86, "r²SCAN+rVV10": -1.73, "optB88-vdW": -1.77, "BEEF-vdW": -1.62}, "work_function_of_the_clean_slab_eV": {"rev-vdW-DF2": 5.79, "r²SCAN+rVV10": 5.64, "optB88-vdW": 5.77, "BEEF-vdW": 5.72}, "tilt_of_each_tail_degrees": [42, 36], "thickness_Å": 11.0, "gauche_bonds_within_the_cell's_tails": 0, "each_molecule's_bonds_to_the_face_Å": ["O–Ir 2.04, O–Ir 2.07, O–Ir 2.07", "O–Ir 2.07, O–Ir 2.07, O–Ir 2.07"], "packings_relaxed_with_the_potential": 80, "DFT's_other_packings_above_it_eV_per_molecule": [0.0, 0.05]}, {"molecules_per_nm²": 3.93, "area_per_molecule_Å²": 25.5, "molecules_in_the_cell": 1, "k_points": "8×9", "energy_of_the_equation_per_molecule_eV": {"rev-vdW-DF2": -1.45, "r²SCAN+rVV10": -1.69, "optB88-vdW": -1.77}, "energy_per_area_in_rev-vdW-DF2_eV_per_nm²": -5.7, "change_of_work_function_eV": {"rev-vdW-DF2": -1.72, "r²SCAN+rVV10": -1.6, "optB88-vdW": -1.65, "BEEF-vdW": -1.49}, "work_function_of_the_clean_slab_eV": {"rev-vdW-DF2": 5.78, "r²SCAN+rVV10": 5.64, "optB88-vdW": 5.77, "BEEF-vdW": 5.71}, "tilt_of_each_tail_degrees": [46], "thickness_Å": 10.2, "gauche_bonds_within_the_cell's_tails": 0, "each_molecule's_bonds_to_the_face_Å": ["O–Ir 2.06, O–Ir 2.06, O–Ir 2.09"], "packings_relaxed_with_the_potential": 79, "DFT's_other_packings_above_it_eV_per_molecule": [0.02, 0.04]}], "between_the_densities": {"molecules_per_nm²_with_the_lowest_energy_per_molecule": {"rev-vdW-DF2": 4.49, "r²SCAN+rVV10": 4.49, "optB88-vdW": 4.49, "BEEF-vdW": 3.93}, "one_density_is_within_0.05_eV_of_the_lowest_in_every_method": false, "energy_of_each_added_molecule_eV": {"from 3.93 to 4.49 per nm²": {"rev-vdW-DF2": -1.9, "r²SCAN+rVV10": -2.3, "optB88-vdW": -2.2, "BEEF-vdW": -0.3}, "from 4.49 to 5.24 per nm²": {"rev-vdW-DF2": -1.3, "r²SCAN+rVV10": -1.5, "optB88-vdW": -1.6, "BEEF-vdW": 0.0}}, "note": "An added molecule's energy is a small difference between two layers, which magnifies their errors several times."}, "structure_of_one_layer": {"molecules_per_nm²": 4.49, "cell_Å": [[-9.488, -2.348, 0.0], [0.0, -4.695, 0.0], [0.0, 0.0, 36.0]], "atoms_Å": ["Ir -2.71 -3.13 1.00 held", "Ir -1.36 -3.91 3.21 held", "Ir 0.01 -4.69 5.44", "Ir -8.15 -3.12 7.65", "Ir 0.00 -3.13 1.00 held", "Ir -8.13 -6.26 3.21 held", "Ir -6.77 -2.35 5.48", "Ir -5.43 -3.13 7.65", "Ir -1.36 -0.78 1.00 held", "Ir 0.00 -1.57 3.21 held", "Ir -8.13 -4.69 5.45", "Ir -6.77 -5.48 7.65", "Ir -6.78 -5.48 1.00 held", "Ir -5.42 -1.57 3.21 held", "Ir -4.07 -2.35 5.45", "Ir -2.68 -3.14 7.64", "Ir -8.13 -3.13 1.00 held", "Ir -6.78 -3.91 3.21 held", "Ir -5.43 -4.69 5.48", "Ir -4.05 -5.47 7.62", "Ir -5.42 -3.13 1.00 held", "Ir -4.07 -3.91 3.21 held", "Ir -2.72 -4.69 5.43", "Ir -1.36 -0.78 7.57", "Ir -4.07 -5.48 1.00 held", "Ir -2.71 -1.57 3.21 held", "Ir -1.35 -2.36 5.44", "Ir -0.03 -3.14 7.64", "O -4.00 -0.86 9.66", "P -4.02 -2.33 10.17", "O -5.31 -3.07 9.71", "O -2.73 -3.07 9.71", "C -3.98 -2.19 11.95", "C -2.77 -1.36 12.42", "C -2.91 -0.93 13.87", "C -1.77 -0.03 14.36", "C -1.97 0.44 15.80", "C -0.85 1.35 16.31", "C -1.08 1.82 17.75", "C 0.04 2.71 18.27", "H -3.98 -3.20 12.40", "H -4.92 -1.69 12.23", "H -1.85 -1.95 12.27", "H -2.66 -0.47 11.77", "H -3.87 -0.38 14.00", "H -2.99 -1.81 14.53", "H -1.68 0.84 13.68", "H -0.81 -0.58 14.28", "H -2.94 0.98 15.87", "H -2.07 -0.44 16.46", "H 0.11 0.81 16.25", "H -0.75 2.23 15.65", "H -1.20 0.94 18.41", "H -2.05 2.36 17.80", "H -0.17 3.07 19.29", "H 0.99 2.17 18.30", "H 0.18 3.59 17.63", "O -8.20 -3.23 9.71", "P -8.18 -4.71 10.19", "O -9.47 -5.44 9.71", "O -6.89 -5.43 9.71", "C -8.22 -4.69 11.99", "C -7.04 -3.94 12.64", "C -7.25 -3.71 14.14", "C -6.13 -2.91 14.79", "C -6.37 -2.59 16.27", "C -5.26 -1.75 16.89", "C -5.52 -1.36 18.35", "C -4.40 -0.52 18.96", "H -8.29 -5.73 12.34", "H -9.18 -4.20 12.25", "H -6.11 -4.50 12.45", "H -6.91 -2.97 12.12", "H -8.21 -3.17 14.29", "H -7.37 -4.69 14.65", "H -5.99 -1.96 14.24", "H -5.17 -3.46 14.69", "H -7.33 -2.05 16.36", "H -6.50 -3.53 16.84", "H -4.30 -2.30 16.83", "H -5.11 -0.83 16.29", "H -5.68 -2.27 18.95", "H -6.47 -0.80 18.40", "H -4.64 -0.21 19.98", "H -3.46 -1.09 18.99", "H -4.22 0.39 18.36"]}, "run_times": ["rev-vdW-DF2 relaxation of a molecule in VASP, with the learned potential PET-MAD-S choosing the steps, 4 runs (31 atoms): 406 to 775 s each on 32 vCPUs (AMD EPYC).", "single points of a molecule in VASP, in rev-vdW-DF2, optB88-vdW, BEEF-vdW (31 atoms): 419 s on 32 vCPUs (AMD EPYC).", "single points of a molecule in VASP, in r²SCAN+rVV10 (31 atoms): 472 s on 32 vCPUs (AMD EPYC).", "rev-vdW-DF2 relaxation of a molecule in VASP, with the learned potential PET-MAD-S choosing the steps (2 atoms): 160 s on 8 vCPUs (AMD EPYC).", "single points of a molecule in VASP, in rev-vdW-DF2, optB88-vdW, BEEF-vdW (2 atoms): 206 s on 8 vCPUs (AMD EPYC).", "single points of a molecule in VASP, in r²SCAN+rVV10 (2 atoms): 183 s on 8 vCPUs (AMD EPYC).", "search over packings with the learned potential PET-MAD-S and D3, 2 runs (41 to 45 atoms): 170 to 220 s each on 16 vCPUs (AMD EPYC).", "rev-vdW-DF2 relaxation in VASP, with the learned potential PET-MAD-S choosing the steps, 13 runs (12 to 45 atoms): 367 to 1,856 s each on 16 vCPUs (AMD EPYC, Intel Xeon).", "single points in VASP, in rev-vdW-DF2, optB88-vdW, BEEF-vdW, 7 runs (12 to 45 atoms): 1,038 to 2,884 s each on 16 vCPUs (AMD EPYC).", "single points in VASP, in r²SCAN+rVV10, 6 runs (12 to 86 atoms): 1,430 to 5,093 s each on 32 vCPUs (AMD EPYC, Intel Xeon).", "single points in VASP, in rev-vdW-DF2, with spin, 2 runs (41 to 45 atoms): 615 to 702 s each on 16 vCPUs (AMD EPYC).", "search over packings with the learned potential PET-MAD-S and D3 (86 atoms): 396 s on 32 vCPUs (Intel Xeon).", "rev-vdW-DF2 relaxation in VASP, with the learned potential PET-MAD-S choosing the steps, 3 runs (86 atoms): 2,010 to 2,871 s each on 32 vCPUs (AMD EPYC, Intel Xeon).", "single points in VASP, in rev-vdW-DF2, optB88-vdW, BEEF-vdW (86 atoms): 2,661 s on 32 vCPUs (AMD EPYC).", "single points in VASP, in rev-vdW-DF2, with spin (86 atoms): 1,283 s on 32 vCPUs (Intel Xeon)."]}